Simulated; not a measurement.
{"formula": "Fr8Br3Cl5", "space_group": "R-3m", "property": "orbital make-up of the electronic states", "method": {"name": "r²SCAN+rVV10, with Löwdin's projections of the states", "program": "our DFT code", "known_error": "In our tests on 61 crystals, our DFT code and VASP agreed within 0.05 eV on a centre and 1 point on a share nine times in ten, but another choice of orbitals often changes a share by 10 to 60% of itself, and typically moves a centre by 0.1 eV, or by 0.3 for an early metal's d and 0.7 for a metal's p."}, "notes": ["Our DFT code projects the states on free atoms' orbitals, made orthogonal by Löwdin's method, and our own script averages over energy, so counts and shares are approximate.", "A shell's centre is the mean energy of the middle 80% of its filled states, over all its element's atoms, and its marks are the means around their 10% and 90% points. Its count includes its share of the bonds, so a formally empty shell has one too.", "Energies are from the valence-band top, and states are counted down to −17 eV. A shell may have gaps between its marks, so its centre is a mean and needn't be a level. Weight in a distant band can pull a mark far out, and the centre too.", "The shares of the highest filled and the lowest empty state are means over any states that are degenerate with them. Those within 0.3 eV can differ, since a flatter band nearby can outweigh that state.", "These states are calculated without spin–orbit coupling, which would split Br 4p.", "The remaining notes are on the crystal's structure and ground state.", "Nearly all the compounds of Fr from which the hull is built are copies of like elements' compounds, so a missing competing phase is likelier than usual.", "The gap of a halide in r²SCAN+rVV10 is typically 25 to 35% too narrow, by our tests.", "With spin–orbit coupling a gap in r²SCAN+rVV10 is usually too narrow, so it needn't be nearer the real one than the gap without."], "caution": "Some of these results are doubtful; see the notes after them.", "values": {"filled_shells": {"Br 4p": {"electrons_per_atom": 5.8, "centre_eV": -0.18, "lower_mark_eV": -0.8, "upper_mark_eV": -0.1}, "Cl 3p": {"electrons_per_atom": 5.8, "centre_eV": -0.56, "lower_mark_eV": -1.0, "upper_mark_eV": -0.2}}, "shares_within_0.3_eV_of_the_valence_band_top_percent": {"Br 4p": 68, "Cl 3p": 25, "the rest": 6}, "shares_within_0.3_eV_of_the_conduction_band_bottom_percent": {"Cl 3p": 1, "Br 4p": 1, "the rest": 99}, "shares_of_the_highest_filled_state_percent": {"Br 4p": 68, "Cl 3p": 23, "the rest": 9}, "shares_of_the_lowest_empty_state_percent": {"the rest": 100}}, "structure": {"cell": {"a": 10.152, "c": 24.895}, "sites": [["Fr", "6c", 0, 0, 0.2544], ["Fr", "18h", 0.1638, 0.8362, 0.5862], ["Br", "9d", 0.5, 0, 0.5], ["Cl", "3a", 0, 0, 0], ["Cl", "3b", 0, 0, 0.5], ["Cl", "9e", 0.5, 0, 0]], "relaxed_in": "r²SCAN+rVV10", "starting_structure": "a guess, made by putting other elements into another crystal's structure, with its cell estimated from like compounds, by learned potentials and a fit to DFT's volumes"}, "ground_state": {"method": "r²SCAN+rVV10", "program": "our DFT code", "energy_above_hull_meV_per_atom": 53, "magnetic_order": "none"}, "notes_on_the_results": {"notes": ["The rest of the states lies in shells that aren't named, such as most elements' outer s, or in no orbital, as between the atoms. At the conduction-band bottom it is so large that the named shells are a poor description. Most metals' empty p shells aren't projected on, so their neighbours' counts and shares take in part of that weight."]}, "run_times": {"this_property": ["Our DFT code, r²SCAN+rVV10 single point with density of states (16 atoms, 3×3×3 k-mesh, 7×7×7 k-mesh for the density of states): 60 s on 16 vCPUs (Intel Xeon)."]}}